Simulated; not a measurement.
{"material": "amorphous Si₅₀Ta₄₄Ti₆ oxynitride with 10% N", "family": "silicate, aluminate and oxynitride glasses", "design": {"Al": 0, "Mg": 0, "Sr": 0, "La": 0, "Y": 0, "Sc": 0, "Ta": 44, "Ti": 6, "nitrogen": 10}, "nominal_atomic_percent": {"Si": 16.05, "Ta": 14.13, "Ti": 1.93, "O": 61.1, "N": 6.79}, "method": "One small cell of this glass, which a learned potential quenched from the melt. r²SCAN in the DFT code relaxed the atoms without spin, in a cell whose volume the potential had set, and HSE06 was run on the result. A gap lies between a cell's highest filled and lowest empty levels at Γ, so tail and defect states count. The formation energy is from the elements' crystals and O₂ and N₂ molecules, with no correction. The quench is many orders of magnitude faster than any real melt's, and the glass has no hydrogen or pores, so a deposited film may be denser or lighter. This composition may crystallise, unmix or lose nitrogen when it is really melted.", "check_against_measurements": "None of these values has been checked against measurements.", "atoms_in_the_cell": {"N": 6, "O": 49, "Si": 13, "Ta": 12, "Ti": 1}, "shows_crystalline_order": false, "formation_energy_ev_per_atom": -2.701, "r2scan_gap_ev": 3.486, "hse06_gap_ev": 4.469, "relaxation": {"converged": true, "steps": 10, "energy_change_ev": -0.25, "largest_force_left_ev_per_angstrom": 0.042}, "structure_from_the_learned_potential": {"cubic_cell_side_angstrom": 10.791, "positions_angstrom": {"N": [[1.104, 2.049, 4.944], [7.92, 8.998, 6.16], [8.561, 6.363, 5.277], [8.067, 1.815, 0.874], [0.392, 7.451, 6.046], [2.652, 4.261, 3.708]], "O": [[7.99, 9.722, 0.734], [3.685, 5.681, 0.379], [3.255, 9.938, 2.116], [10.608, 2.557, 10.088], [6.623, 7.266, 4.197], [5.513, 4.396, 7.888], [10.524, 8.891, 0.228], [2.459, 3.464, 9.587], [1.568, 1.793, 7.742], [2.943, 0.81, 10.562], [6.998, 2.768, 6.437], [0.005, 5.36, 4.346], [8.356, 6.475, 2.32], [0.97, 5.685, 9.629], [7.264, 4.564, 3.639], [2.954, 9.126, 5.923], [5.041, 10.203, 7.072], [1.88, 3.185, 1.268], [4.747, 8.16, 0.576], [10.504, 5.32, 7.097], [7.58, 3.08, 8.979], [0.641, 10.791, 9.465], [4.24, 5.635, 5.584], [2.829, 6.392, 7.634], [2.013, 7.423, 3.597], [6.62, 1.473, 3.405], [4.743, 10.287, 4.374], [5.278, 1.847, 8.301], [0.272, 1.573, 2.654], [8.613, 4.723, 0.389], [3.528, 1.489, 3.067], [8.957, 9.268, 9.009], [7.249, 0.328, 8.049], [3.285, 0.941, 5.999], [5.08, 3.326, 4.641], [0.701, 8.262, 8.625], [6.3, 6.0, 0.624], [6.205, 7.078, 6.798], [8.453, 7.29, 10.614], [8.874, 2.406, 4.53], [2.384, 8.988, 10.399], [5.201, 10.345, 9.688], [2.97, 3.496, 6.282], [9.806, 0.44, 6.278], [8.92, 0.058, 3.203], [1.021, 5.606, 1.563], [0.476, 10.033, 4.358], [5.491, 10.782, 1.736], [4.984, 6.769, 9.188]], "Si": [[2.165, 2.079, 6.263], [4.951, 6.673, 0.008], [6.353, 3.006, 7.903], [4.331, 0.074, 2.914], [5.65, 0.258, 8.316], [7.728, 6.118, 3.77], [3.766, 4.19, 5.024], [7.322, 7.536, 5.69], [4.038, 10.348, 5.841], [7.91, 6.137, 0.794], [8.946, 8.83, 10.58], [10.175, 6.09, 5.669], [0.866, 9.259, 9.904]], "Ta": [[8.783, 3.008, 10.439], [7.542, 0.38, 1.958], [2.064, 4.772, 0.143], [3.91, 9.889, 0.282], [1.918, 2.449, 3.074], [1.009, 6.552, 7.923], [6.976, 2.907, 4.522], [4.776, 6.045, 7.421], [1.553, 1.739, 9.63], [10.214, 1.042, 4.38], [1.435, 8.59, 4.936], [8.677, 10.143, 7.334]], "Ti": [[1.455, 5.682, 3.299]]}}, "structure_relaxed_by_dft": {"cubic_cell_side_angstrom": 10.791, "positions_angstrom": {"N": [[1.143, 2.011, 4.94], [7.878, 9.026, 6.155], [8.562, 6.409, 5.333], [8.125, 1.792, 0.743], [0.395, 7.551, 6.063], [2.593, 4.247, 3.69]], "O": [[7.989, 9.697, 0.705], [3.642, 5.665, 0.546], [3.28, 9.94, 2.123], [10.606, 2.686, 10.041], [6.591, 7.234, 4.244], [5.549, 4.335, 7.704], [10.492, 8.818, 0.235], [2.478, 3.55, 9.564], [1.63, 1.757, 7.792], [2.998, 0.811, 10.485], [6.99, 2.582, 6.382], [10.783, 5.355, 4.443], [8.348, 6.512, 2.369], [1.024, 5.805, 9.68], [7.303, 4.578, 3.684], [2.99, 9.151, 5.824], [5.092, 10.186, 7.043], [1.906, 3.059, 1.155], [4.713, 8.135, 0.491], [10.536, 5.455, 7.187], [7.606, 3.123, 8.89], [0.594, 0.099, 9.662], [4.202, 5.626, 5.582], [2.842, 6.486, 7.624], [1.893, 7.408, 3.54], [6.653, 1.537, 3.291], [4.806, 10.342, 4.359], [5.301, 1.813, 8.309], [0.265, 1.619, 2.645], [8.56, 4.708, 0.435], [3.545, 1.484, 3.058], [8.966, 9.176, 8.99], [7.29, 0.303, 8.104], [3.329, 0.959, 6.023], [5.079, 3.361, 4.64], [0.754, 8.423, 8.616], [6.262, 5.99, 0.756], [6.174, 7.076, 6.844], [8.398, 7.24, 10.626], [8.892, 2.406, 4.528], [2.336, 9.039, 10.496], [5.201, 10.294, 9.661], [2.959, 3.498, 6.276], [9.801, 0.396, 6.231], [8.889, 0.123, 3.131], [0.901, 5.419, 1.605], [0.461, 10.021, 4.277], [5.509, 10.777, 1.704], [4.964, 6.481, 9.255]], "Si": [[2.182, 2.071, 6.284], [4.92, 6.6, 0.07], [6.374, 2.936, 7.826], [4.365, 0.083, 2.896], [5.677, 0.224, 8.314], [7.74, 6.126, 3.823], [3.735, 4.184, 4.998], [7.287, 7.546, 5.722], [4.075, 10.369, 5.816], [7.878, 6.124, 0.863], [8.925, 8.767, 10.565], [10.194, 6.164, 5.731], [0.828, 9.331, 9.977]], "Ta": [[8.787, 3.055, 10.373], [7.572, 0.4, 1.871], [2.044, 4.762, 0.17], [3.915, 9.884, 0.282], [1.918, 2.421, 3.05], [1.049, 6.676, 7.989], [6.976, 2.895, 4.49], [4.771, 5.998, 7.4], [1.596, 1.803, 9.682], [10.22, 1.058, 4.386], [1.436, 8.617, 4.887], [8.692, 10.107, 7.333]], "Ti": [[1.376, 5.661, 3.309]]}}, "run_times": ["a learned potential's quench at 7 K/ps in LAMMPS, 4 melts to a run, 4 runs (399 to 402 atoms): 2,807 to 2,983 s each on 4 vCPUs (AMD EPYC).", "a learned potential's quench of 6 small cells in LAMMPS (78 atoms): 239 s on 4 vCPUs (AMD EPYC).", "r²SCAN relaxation, 6 runs (78 to 81 atoms): 28 to 103 s each on 16 vCPUs (AMD EPYC, Intel Xeon).", "r²SCAN single point, 6 runs (78 to 81 atoms): 6 to 8 s each on 16 vCPUs (AMD EPYC, Intel Xeon).", "HSE06 single point, 6 runs (78 to 81 atoms): 15 to 23 s each on 16 vCPUs (AMD EPYC, Intel Xeon)."]}